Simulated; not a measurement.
{"property": "nucleation of a metal on a surface: a small cluster, flat against heaped", "metal": "Cu", "atoms": 4, "substrate": "Ir(111)", "series": ["Cu clusters on Ir(111), by the number of atoms", "Clusters of 4 atoms on Ir(111), by the metal", "Clusters of 4 Cu atoms, by the substrate"], "slab": "The slab was cut from the bulk crystal, and its lowest 32 atoms are held. Its cell has 64 atoms.", "method": "Plane-wave PAW DFT, with a dipole correction, a 3×3 k-mesh and 0.15 eV of Gaussian smearing, from which the energies are extrapolated to none. r²SCAN+rVV10 (cutoff 570 eV) chose the structures. RPBE (420 eV) and PBEsol (420 eV) relaxed those again wherever they give a value, with no wider search. Each of these has its own lattice constant. In the DFT code each final energy had a search for lower electronic states with collinear spins, which doesn't try every magnetic order. There is no spin–orbit, zero-point or thermal term, and no vibrations were calculated. The free atom is in each method's lowest state, which needn't be the real atom's.", "search": "The learned potentials PET-MAD-S v1.6.0 and PET-OMat-S v1.0.0 (with D3) relaxed 200 random, grown and altered starts, and any that split or came within 4.3 Å of its periodic image was dropped. r²SCAN+rVV10 at 450 eV on a 2×2 k-mesh shifted off Γ began to relax 17 of their low structures, and went on with 6, of which 2 had the full settings. A potential also chose some of the relaxations' steps, but every structure here ends on DFT's own forces (at most 0.06 eV/Å, or 0.08 in the other relaxed methods).", "definitions": "A cluster is heaped if an atom sits on top of others, or stands over 1.2 Å above one and clearly further from the slab, so an upright one counts. Any other is called flat, and can be tilted, puckered or even three-dimensional. Either may be a saddle. One under which a bond of the slab has parted counts apart, as reacted. Reactions, alloying and defects weren't searched for. But for their difference, the energies are of the lower of flat and heaped, and a positive binding is a gain.", "known_errors": "This method missed our own marks against measurements. In r²SCAN+rVV10, dimers' binding on metals had a median error of 47% (0.09 eV; always guessing the measured median gives 34%), too strong in 6 of 14, with the right sign in 10 of 11 changes over 0.1 eV. Lone atoms' binding, nearly all on metals, had a median error of 26% (0.53 eV; always guessing the measured median gives 15%), too strong in 21 of 26, with the right sign in 48 of 62 changes over 0.1 eV. Whether the flat cluster of six is the lower gave the observed wetting in 50 of 59 pairs, and wrongly said 'wets' in 9 and 'does not wet' in 0, while guessing that metals alone are wetted gets 50. No nitride, silica or passivated face was among these. A search of twice the effort from another seed, on 25 random pairs of this sort, ended over 0.1 eV lower for 8 of 129 structures and as much higher for 1 (by at most 1.2 eV, or 11% of that one's binding against free atoms). It found 6 forms that the first hadn't, and missed 3. With a denser mesh (and a metal one layer thicker) or a wider sheet, the binding per atom of 12 clusters of four against free atoms moved by at most 0.09 eV (2%). Heaped less flat moved by at most 0.11 eV (10% of its mean size), but for one case whose new search missed the lowest heap, by 2.0 eV.", "energies_eV": {"heaped less flat, for the whole cluster (positive if flat is lower)": {"r²SCAN+rVV10": 0.87, "RPBE": 0.54, "PBEsol": 0.82}, "binding per atom, against lone adatoms": {"r²SCAN+rVV10": 0.23, "RPBE": 0.16, "PBEsol": 0.23}, "binding of the last atom, against a lone adatom": {"r²SCAN+rVV10": 0.33, "RPBE": 0.21, "PBEsol": 0.34}, "energy per atom over the bulk metal": {"r²SCAN+rVV10": 0.25, "RPBE": 0.14, "PBEsol": 0.26}, "binding per atom, against free atoms": {"r²SCAN+rVV10": 3.89, "RPBE": 2.9, "PBEsol": 3.82}, "binding against two clusters, of 2 and 2 atoms": {"r²SCAN+rVV10": 0.61, "RPBE": 0.42, "PBEsol": 0.6}}, "agreement_on_the_sign": {"heaped less flat, for the whole cluster (positive if flat is lower)": "all 3 methods agree", "binding per atom, against lone adatoms": "all 3 methods agree"}, "structures_in_r²SCAN+rVV10": {"surface_cell_ang": [[10.84, 0.0], [5.42, 9.39]], "flat": {"shape": "planar", "raised_atoms": 0, "distances_between_neighbours_ang": [2.48, 2.54, 2.54, 2.54, 2.54], "each_atom's_nearest_in_the_slab_ang": ["Ir 2.52, Ir 2.55, Ir 2.62", "Ir 2.47, Ir 2.58, Ir 2.59", "Ir 2.52, Ir 2.56, Ir 2.62", "Ir 2.50, Ir 2.50, Ir 2.60"], "heights_over_the_clean_slab's_highest_atom_but_H_ang": [2.02, 2.0, 2.02, 1.99], "largest_move_of_a_slab_atom_but_H_ang": 0.07, "bader_charge_e": 0.73, "atoms'_Hirshfeld_moments_muB": [0.0, 0.0, 0.0, 0.0], "moment_of_the_cell_muB": 0.0, "work_function_eV": 4.6, "binding_within_the_cluster_lifted_off_and_frozen_eV": 6.26, "binding_of_that_frozen_cluster_to_the_slab_eV": 9.29, "distance_to_its_periodic_image_ang": 7.3, "atoms_from_its_middle_ang": ["Cu -0.62 1.07 0.01", "Cu 1.92 1.11 -0.01", "Cu 0.62 -1.07 0.01", "Cu -1.92 -1.11 -0.02"], "nearest_slab_atoms_ang": ["Ir 0.69 0.40 -2.03", "Ir -0.67 -2.02 -1.98", "Ir -2.09 0.43 -1.98", "Ir 3.43 0.39 -1.98", "Ir 2.05 2.77 -1.98", "Ir -3.40 -1.96 -1.98", "Ir 2.06 -1.98 -1.98", "Ir -0.69 2.77 -1.98"]}, "heaped": {"shape": "three-dimensional", "raised_atoms": 1, "distances_between_neighbours_ang": [2.36, 2.36, 2.36, 2.55, 2.55, 2.55], "each_atom's_nearest_in_the_slab_ang": ["Ir 2.54, Ir 2.54, Ir 2.59", "Ir 2.54, Ir 2.54, Ir 2.59", "Ir 2.54, Ir 2.54, Ir 2.59", "Ir 4.18"], "heights_over_the_clean_slab's_highest_atom_but_H_ang": [2.02, 2.02, 2.02, 3.87], "largest_move_of_a_slab_atom_but_H_ang": 0.06, "bader_charge_e": 0.63, "atoms'_Hirshfeld_moments_muB": [0.0, 0.0, 0.0, 0.0], "moment_of_the_cell_muB": 0.0, "work_function_eV": 4.52, "binding_within_the_cluster_lifted_off_and_frozen_eV": 5.93, "binding_of_that_frozen_cluster_to_the_slab_eV": 8.75, "distance_to_its_periodic_image_ang": 8.3, "atoms_from_its_middle_ang": ["Cu -1.27 -0.74 -0.46", "Cu 0.00 1.47 -0.46", "Cu 1.27 -0.74 -0.46", "Cu 0.00 0.00 1.39"], "nearest_slab_atoms_ang": ["Ir -1.40 0.81 -2.47", "Ir 0.00 -1.62 -2.47", "Ir 1.40 0.81 -2.47", "Ir -2.72 -1.57 -2.44", "Ir 0.00 3.14 -2.44", "Ir 2.72 -1.57 -2.44"]}}, "lone_adatom": {"binding_against_the_free_atom_eV": {"r²SCAN+rVV10": 3.66, "RPBE": 2.75, "PBEsol": 3.59}, "in_r²SCAN+rVV10": {"each_atom's_nearest_in_the_slab_ang": ["Ir 2.49, Ir 2.49, Ir 2.49"], "heights_over_the_clean_slab's_highest_atom_but_H_ang": [1.93], "largest_move_of_a_slab_atom_but_H_ang": 0.04, "bader_charge_e": 0.3, "atoms'_Hirshfeld_moments_muB": [0.0], "moment_of_the_cell_muB": 0.0, "work_function_eV": 5.02}}, "free_atom's_unpaired_electrons": {"r²SCAN+rVV10": 1.0, "RPBE": 1.0, "PBEsol": 1.0}, "bulk_metal_cohesive_energy_eV": {"r²SCAN+rVV10": 4.14, "RPBE": 3.04, "PBEsol": 4.08}, "clean_slab_in_r²SCAN+rVV10": {"work_function_eV": 5.57}, "other_runs": "Those of the lone adatom, the clean slab and the other references are in this pair's record of two atoms, and each smaller cluster's in its own.", "run_times": ["search for a cluster's structures on the learned potential PET-MAD-S v1.6.0 (68 atoms): 189 s on 8 vCPUs (Intel Xeon).", "search for a cluster's structures on the learned potential PET-OMat-S v1.0.0 (68 atoms): 144 s on 8 vCPUs (AMD EPYC).", "r²SCAN+rVV10 points of a first look at a cluster (first steps chosen on PET-MAD-S v1.6.0, corrected to them), in the DFT code, 9 runs (68 atoms): 70 to 85 s each on 8 vCPUs (AMD EPYC).", "r²SCAN+rVV10 points of a first look at a cluster (first steps chosen on PET-OMat-S v1.0.0, corrected to them), in the DFT code, 8 runs (68 atoms): 74 to 92 s each on 8 vCPUs (AMD EPYC).", "r²SCAN+rVV10 points that relax a cluster, with the search for lower states (first steps chosen on PET-OMat-S v1.0.0, corrected to them), in the DFT code (68 atoms): 643 s on 16 vCPUs (AMD EPYC).", "r²SCAN+rVV10 points that relax a cluster, with the search for lower states (first steps chosen on PET-MAD-S v1.6.0, corrected to them), in the DFT code (68 atoms): 653 s on 16 vCPUs (AMD EPYC).", "RPBE points that relax a cluster, with the search for lower states (first steps chosen on PET-OMat-S v1.0.0, corrected to them), in the DFT code (68 atoms): 985 s on 16 vCPUs (Intel Xeon).", "PBEsol points that relax a cluster, with the search for lower states (first steps chosen on PET-OMat-S v1.0.0, corrected to them), in the DFT code (68 atoms): 300 s on 16 vCPUs (Intel Xeon).", "r²SCAN+rVV10 single points of a cluster lifted off its slab, with the search for lower states, in the DFT code, 2 runs (4 atoms): 47 to 67 s each on 8 vCPUs (AMD EPYC).", "RPBE points that relax a cluster, with the search for lower states (first steps chosen on PET-MAD-S v1.6.0, corrected to them), in the DFT code (68 atoms): 399 s on 16 vCPUs (Intel Xeon).", "PBEsol points that relax a cluster, with the search for lower states (first steps chosen on PET-MAD-S v1.6.0, corrected to them), in the DFT code (68 atoms): 326 s on 16 vCPUs (Intel Xeon)."]}